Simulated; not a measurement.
{"formula": "Ca3GaP3", "space_group": "Cmce", "property": "band gap", "method": {"name": "HSE06, without phonons or spin–orbit coupling, but for the values that name the coupling", "program": "dft", "known_error": "In our tests on 150 semiconductors to which it gave 1 to 4 eV, HSE06 missed the measured gap by 0.3 eV on average, and was up to about 1 eV too narrow in ionic ones."}, "caution": "The crystal's structure or ground state is in some doubt; see the notes after the results.", "structure": {"cell": {"a": 18.011, "b": 6.143, "c": 11.799}, "sites": [["Ca", "8f", 0, 0.1787, 0.1479], ["Ca", "16g", 0.178, 0.189, 0.8689], ["Ga", "8d", 0.412, 0, 0], ["P", "8f", 0, 0.2123, 0.3931], ["P", "16g", 0.1608, 0.2172, 0.6227]], "relaxed_in": "r²SCAN", "starting_structure": "a guess, made by putting other elements into another crystal's structure, and relaxing or resizing it with learned potentials"}, "values": {"band_gap_eV": 1.33, "gap_type": "direct", "valence_top_at": "Γ", "conduction_bottom_at": "Γ", "least_direct_gap_eV": 1.33, "band_gap_with_spin_orbit_eV": 1.32}, "ground_state": {"method": "r²SCAN", "program": "dft", "energy_above_hull_meV_per_atom": 16, "band_gap_eV": 0.94, "magnetic_order": "none"}, "notes_on_the_results": {"notes": ["The gap with spin–orbit coupling is HSE06's, less the 0.01 eV that the coupling takes from the gap in r²SCAN on this structure.", "The remaining notes are on the crystal's structure and ground state.", "The crystal lies 16 meV per atom above another structure of this formula, one built by analogy with a form of Ca₃InP₃, in space group Pnma."]}, "run_times": {"this_property": ["HSE06 single point with band energies (28 atoms, 24 k-points, bands at 2 k-points): 29 s on 32 vCPUs (AMD EPYC).", "r²SCAN+SOC single point with band energies (28 atoms, 45 k-points, with a search for the band edges over many further k-points): 48 s on 16 vCPUs (AMD EPYC).", "Together these used 28 vCPU-minutes.", "Of these, the runs added for a study of the band edges with spin–orbit coupling (methods run: r²SCAN+SOC) used 13 vCPU-minutes.", "A calculation may also rest on runs that weren't added for it."]}}